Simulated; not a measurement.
{"formula": "Fr2KGdF6", "space_group": "P-1", "property": "orbital make-up of the electronic states", "method": {"name": "r²SCAN, with Löwdin's projections of the states", "program": "our DFT code", "known_error": "In our tests on 61 crystals, our DFT code and VASP agreed within 0.05 eV on a centre and 1 point on a share nine times in ten, but another choice of orbitals often changes a share by 10 to 60% of itself, and typically moves a centre by 0.1 eV, or by 0.3 for an early metal's d and 0.7 for a metal's p."}, "notes": ["Our DFT code projects the states on free atoms' orbitals, made orthogonal by Löwdin's method, and our own script averages over energy, so counts and shares are approximate.", "A shell's centre is the mean energy of the middle 80% of its filled states, over all its element's atoms, and its marks are the means around their 10% and 90% points. Its count includes its share of the bonds, so a formally empty shell has one too.", "What a shell has below the lowest energy that is counted, as in the 2s bands of N, O and F, is left out, so its count can be short.", "r²SCAN puts Gd's filled 4f states about 3 eV too high, and its empty ones too low.", "Energies are from the valence-band top, and states are counted down to −12 eV, or −17 for K 3p. A shell may have gaps between its marks, so its centre is a mean and needn't be a level. Weight in a distant band can pull a mark far out, and the centre too.", "The shares of the highest filled and the lowest empty state are means over any states that are degenerate with them. Those within 0.3 eV can differ, since a flatter band nearby can outweigh that state.", "The rest of the states lies in shells that aren't named, such as most elements' outer s, or in no orbital, as between the atoms. At the lowest empty state it is so large that the named shells are a poor description. Most metals' empty p shells aren't projected on, so their neighbours' counts and shares take in part of that weight.", "The d shell of Gd is wide enough to take in part of the neighbours' states, so its weight in the filled states can be too high.", "These states are calculated without spin–orbit coupling, which would split Gd 4f.", "The remaining notes are on the crystal's structure and ground state.", "The crystal's structure is within 0.1 Å of space group I4/m.", "Nearly all the compounds of Fr from which the hull is built are copies of like elements' compounds, so a missing competing phase is likelier than usual.", "The gap of a halide in r²SCAN is typically 25 to 35% too narrow, by our tests.", "With spin–orbit coupling a gap in r²SCAN is usually too narrow, so it needn't be nearer the real one than the gap without.", "r²SCAN can choose the wrong magnetic order, or give one to a crystal that really has none."], "caution": "The crystal's structure or ground state is in some doubt; see the notes after the results.", "structure": {"cell": {"a": 6.766, "b": 6.766, "c": 6.773, "alpha": 60.06, "beta": 60.07, "gamma": 90}, "sites": [["Fr", "2i", 0.2499, 0.7499, 0.5], ["K", "1a", 0, 0, 0], ["Gd", "1e", 0.5, 0.5, 0], ["F", "2i", 0.2515, 0.2862, 1.0005], ["F", "2i", 0.2672, 0.272, 0.4618], ["F", "2i", 0.2888, 0.7506, 0.9953]], "relaxed_in": "r²SCAN", "starting_structure": "a guess, made by putting other elements into another crystal's structure, with its cell estimated from like compounds, by learned potentials and a fit to DFT's volumes"}, "values": {"filled_shells": {"K 3p": {"electrons_per_atom": 6.0, "centre_eV": -9.68, "lower_mark_eV": -9.7, "upper_mark_eV": -9.7}, "Gd 5d": {"electrons_per_atom": 1.0, "centre_eV": -2.08, "lower_mark_eV": -3.9, "upper_mark_eV": -1.6}, "Gd 4f": {"electrons_per_atom": 7.1, "centre_eV": -0.64, "lower_mark_eV": -1.6, "upper_mark_eV": 0.0}, "F 2p": {"electrons_per_atom": 5.7, "centre_eV": -1.41, "lower_mark_eV": -2.1, "upper_mark_eV": -0.8}}, "shares_within_0.3_eV_of_the_valence_band_top_percent": {"Gd 4f": 62, "F 2p": 37, "the rest": 2}, "shares_within_0.3_eV_of_the_conduction_band_bottom_percent": {"Gd 4f": 96, "the rest": 4}, "shares_of_the_highest_filled_state_percent": {"Gd 4f": 58, "F 2p": 41, "the rest": 1}, "shares_of_the_lowest_empty_state_percent": {"the rest": 100}, "other_spins_edge_below_the_valence_band_top_eV": 0.91, "other_spins_edge_above_the_conduction_band_bottom_eV": 0.06, "top_and_bottom_have_opposite_spins": false}, "ground_state": {"method": "r²SCAN", "program": "our DFT code", "energy_above_hull_meV_per_atom": 0, "magnetic_order": "ferromagnetic", "kind_of_order_is_decided_in_this_method": false}, "notes_on_the_results": {"notes": ["The highest energy at which K 3p holds most of the states is −9.65 eV, and the next band begins 4.85 eV above that.", "The remaining notes are on the crystal's structure and ground state.", "The magnetic order is undecided, since the lowest states are too close to rank with confidence."]}, "run_times": {"this_property": ["Our DFT code, r²SCAN single point with density of states (10 atoms, 150 k-points, 1,200-point k-mesh for the density of states, spin-polarised): 3.0 min on 16 vCPUs (Intel Xeon)."]}}